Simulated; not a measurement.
{"formula": "Sr2Mn12As7", "space_group": "P-6", "property": "magnetic ground state among collinear orders", "method": {"name": "r²SCAN", "program": "dft", "known_error": "On metals of V to Ni other than oxides and halides in our tests, it told rightly whether a magnet has a net moment or is an antiferromagnet in 82 of 96, made strong magnets' net moments 14% too large on average, and gave moments to 13 of 22 that have no magnetic order. Its competing phases and elements may have used any of our builds. Put on one zero, their energies agreed within 0.13 meV per atom in nine of ten, but about one magnetic run in fifty ended in another state."}, "notes": ["The moments are spins alone, and a site's is that within a sphere whose radius is about 0.4 of its atom's shortest bond.", "A label such as Mn1 counts that element's sites, in the structure's order.", "The polarisation is averaged over about 0.1 eV.", "Moments that are too large can reverse the polarisation's sign, as they do in iron.", "In our tests r²SCAN made most magnetic metals' net moments too large, a few by over half. A weak moment can be several times too large, and even a large one may not be real.", "r²SCAN's large moments on Mn made several metals' volumes over 5% too large in our tests."], "caution": "Some of these results are doubtful; see the notes after them.", "values": {"magnetic_order": "ferrimagnetic", "kind_of_order_is_decided_in_this_method": false, "net_moment_μB_per_formula_unit": 0.77, "magnetisation_T": 0.025, "site_moments_μB": {"Mn1": -3.69, "Mn2": [3.56, -3.4, -3.58], "Mn3": [3.71, 3.65], "Mn4": [4.13, 4.02, -3.93], "As2": 0.02}, "spin_polarisation_at_fermi_level_percent": 8, "list_of_orders": [{"order": "spins opposed in 1/3 of the Mn2–Mn3 pairs at 2.85 Å, 2/3 of the Mn1–Mn2 pairs at 2.89 Å and all of the Mn3–Mn4 pairs at 3.02 Å", "energy_meV_per_magnetic_atom": -160}, {"order": "the ground state's order (spins opposed in 2/3 of the Mn2–Mn3 pairs at 2.85 Å, 1/3 of the Mn1–Mn2 pairs at 2.89 Å and 1/3 of the Mn3–Mn4 pairs at 3.02 Å)", "energy_meV_per_magnetic_atom": -158}, {"order": "spins opposed in none of the Mn2–Mn3 pairs at 2.85 Å, all of the Mn1–Mn2 pairs at 2.89 Å and all of the Mn3–Mn4 pairs at 3.02 Å", "energy_meV_per_magnetic_atom": -156}, {"order": "spins opposed in all of the Mn2–Mn3 pairs at 2.85 Å, none of the Mn1–Mn2 pairs at 2.89 Å and none of the Mn3–Mn4 pairs at 3.02 Å", "energy_meV_per_magnetic_atom": -148}, {"order": "parallel spins", "energy_meV_per_magnetic_atom": 0}]}, "structure": {"cell": {"a": 10.269, "c": 4.018}, "sites": [["Sr", "1a", 0, 0, 0], ["Sr", "1d", "1/3", "2/3", 0.5], ["Mn", "3j", 0.0884, 0.3791, 0], ["Mn", "3j", 0.3884, 0.2163, 0], ["Mn", "3k", 0.0466, 0.7565, 0.5], ["Mn", "3k", 0.5431, 0.1209, 0.5], ["As", "1e", "2/3", "1/3", 0], ["As", "3j", 0.0826, 0.6269, 0], ["As", "3k", 0.2531, 0.0408, 0.5]], "relaxed_in": "r²SCAN", "starting_structure": "a guess, made by putting other elements into a known structure and scaling its cell"}, "ground_state": {"method": "r²SCAN", "program": "dft", "energy_above_hull_meV_per_atom": 96}, "notes_on_the_results": {"notes": ["By their coarse meshes of k-points, the list's energies can be several meV off.", "The magnetic order is undecided, since the lowest states are too close to rank with confidence. One of them has a net moment of 2.5 μB per formula unit, and the values are for another. Spins are opposed in 1/3 of the Mn1–Mn2 pairs at 2.77 Å and in 2/3 of the Mn2–Mn3 pairs at 2.82 Å.", "This is the lowest state found from 84 collinear starts. The list's distances and energies, per Mn, are from rougher runs with fewer k-points, on the structure relaxed from parallel spins. With the two compared states relaxed and with the full k-points, this state lies 181 meV per Mn below parallel spins. The order that is lowest in the list ends 2.9 meV per Mn above this one. The list leaves out further states, from −153 up.", "By our own fit to the orders' energies, the couplings compete. So a non-collinear order, which this search leaves out, may be lower.", "In its magnetic order, a distortion strains the crystal by up to 1.1% and shifts atoms by up to 0.08 Å, which is averaged out in the structure that is given."]}}